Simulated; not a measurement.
{"series": "Paramagnetic pairs with Au on a site of Si in silicon, at the charge +1", "what_changes": "its partner (a small v is a vacancy)", "about": "These values are gathered from the members' own records, and the series may have further members that aren't given here. A pair of members is compared in the methods that have both. The methods disagree on it if two put it in opposite orders, each by more than any stated margin, and it's otherwise too close to tell if one is within that margin. Signs are counted likewise. A percentage is null where the mean size is within the margin. Agreement between methods doesn't show that they're right.", "quantities": [{"quantity": "the principal hyperfine coupling of ²⁹Si, for the shell and along the axis where it's largest in HSE06, in MHz", "methods_and_checks": ["These are calculated by DFT in VASP, in HSE06, a dielectric-dependent PBE0, r²SCAN and PBEsol, all at HSE06's static structure, with no spin–orbit coupling. Even in the hybrids, a small isotropic part can be off by tens of per cent or more for that reason, as each record's tests on radicals show. Each cell has one k-point. For the same spin density a coupling goes as 1/S. Against measured couplings, HSE06's median error in size was 7% for nuclei other than transition-metal guests' own, which passed our check, and 39% for those, which missed it: d³ and d⁵ ions were too small, and the d⁷ and d⁸ ions of Co, Ni and Cu too large."], "members": [{"member": "Al_Si, S = 1/2", "note": "its own record has a further note. The energy changes little in HSE06 as the spin is shared otherwise among its atoms, so a real centre may share it otherwise, or show an average.", "HSE06": -82.3, "DD-PBE0": -68.8, "r²SCAN": -80.6, "PBEsol": -58.9}, {"member": "B_Si, S = 1/2", "note": "its one k-point may be rough", "HSE06": -43.9, "DD-PBE0": -39.7, "r²SCAN": -46.7, "PBEsol": -37.3}, {"member": "Bi_Si, S = 3/2", "note": "another state is close. In PBEsol this coupling differs between the one k-point and a mesh by 10% of the larger.", "HSE06": -44.9, "DD-PBE0": -38.4, "r²SCAN": -45.5, "PBEsol": -33.8}, {"member": "Cr_i, S = 1", "note": "has opposed spins", "HSE06": 83.9, "DD-PBE0": 63.9, "r²SCAN": 73.8}, {"member": "F_i, S = 1/2", "note": "its own record has a further note. The energy changes little in HSE06 as the spin is shared otherwise among its atoms, so a real centre may share it otherwise, or show an average.", "HSE06": -128.0, "DD-PBE0": -109.0, "r²SCAN": -136.0, "PBEsol": -88.7}, {"member": "Fe_i, S = 1", "note": "has opposed spins. In PBEsol its spin has another shape than in HSE06, and is probably another state's.", "HSE06": 60.7, "DD-PBE0": 41.0, "r²SCAN": 50.4, "PBEsol": 24.4}, {"member": "Ga_Si, S = 1/2", "note": "its own record has a further note. In like centres the energy changes little in HSE06 as the spin is shared otherwise among their atoms, so this one may share it otherwise, or show an average.", "HSE06": -125.0, "DD-PBE0": -104.0, "r²SCAN": -122.0, "PBEsol": -88.2}, {"member": "Ge_Si, S = 1", "note": "another state is close", "HSE06": -70.4, "DD-PBE0": -61.3, "r²SCAN": -70.7, "PBEsol": -54.1}, {"member": "H_i, S = 1/2", "note": "In PBEsol this coupling differs between the one k-point and a mesh by 12% of the larger.", "HSE06": -111.0, "DD-PBE0": -94.2, "r²SCAN": -113.0, "PBEsol": -78.4}, {"member": "In_Si, S = 1/2", "note": "its own record has a further note. The energy changes little in HSE06 as the spin is shared otherwise among its atoms, so a real centre may share it otherwise, or show an average.", "HSE06": -82.9, "DD-PBE0": -69.4, "r²SCAN": -80.7, "PBEsol": -60.0}, {"member": "Li_i, S = 3/2", "note": "another state is close. In PBEsol this coupling differs between the one k-point and a mesh by 11% of the larger.", "HSE06": -50.8, "DD-PBE0": -44.0, "r²SCAN": -50.6, "PBEsol": -38.3}, {"member": "Mn_i, S = 3/2", "note": "its one k-point may be rough; has opposed spins", "HSE06": 43.2, "DD-PBE0": 32.8, "r²SCAN": 38.1, "PBEsol": 23.6}, {"member": "N_Si, S = 1/2", "HSE06": -117.0, "DD-PBE0": -99.8, "r²SCAN": -116.0, "PBEsol": -84.0}, {"member": "Na_i, S = 1/2", "note": "another state is close", "HSE06": -101.0, "DD-PBE0": -85.2, "r²SCAN": -99.7, "PBEsol": -71.8}, {"member": "S_Si, S = 1", "note": "another state is close", "HSE06": -80.5, "DD-PBE0": -70.2, "r²SCAN": -79.0, "PBEsol": -60.5}, {"member": "Sb_Si, S = 1/2", "note": "another state is close", "HSE06": -154.0, "DD-PBE0": -130.0, "r²SCAN": -151.0, "PBEsol": -109.0}, {"member": "Se_Si, S = 1", "note": "another state is close", "HSE06": -77.2, "DD-PBE0": -67.0, "r²SCAN": -76.0, "PBEsol": -58.2}, {"member": "Sn_Si, S = 1", "note": "another state is close. In PBEsol this coupling differs between the one k-point and a mesh by 10% of the larger.", "HSE06": -63.0, "DD-PBE0": -54.1, "r²SCAN": -62.4, "PBEsol": -47.7}, {"member": "Te_Si, S = 1", "note": "another state is close", "HSE06": -71.6, "DD-PBE0": -61.4, "r²SCAN": -70.2, "PBEsol": -53.1}, {"member": "V_i, S = 1/2", "note": "another state is close; has opposed spins. In PBEsol this coupling differs between the one k-point and a mesh by 39% of the larger.", "HSE06": 132.0, "DD-PBE0": 103.0, "r²SCAN": 121.0, "PBEsol": 47.7}]}]}